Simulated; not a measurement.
{"property": "local vibrational modes of a defect", "host": "silicon", "formula": "Si", "defect": "Se on a site of Si paired with an interstitial N", "symbol": "Se_Si–N_i", "charge": "+1", "space_group_of_the_host": "Fd-3m", "series": ["Local modes of an interstitial N paired with another defect, in silicon", "Local modes of Se_Si–N_i in silicon, by charge", "Local modes of Se_Si–N_i(+1) across hosts"], "method": "Every value is calculated by DFT, and not measured, in the plane-wave PAW program VASP 6.6.1, and is in the meta-GGA r²SCAN unless it's under another method's name. The cell has 216 sites, on the lattice of r²SCAN in our DFT code, with one mean-value k-point, a cutoff of 500 eV and the PAW files N_GW_new, Se_GW and Si. Its charge has a uniform background, and its forces no correction for that. Each run began with a rough one in PBEsol, from neutral atoms, whose mismatch in charge can set off a BRMIX warning there. The form and spin that it starts from were the lowest at this charge in HSE06, in a search of many sites, shapes and spins in our DFT code, on an earlier build, in which this charge is stable for some Fermi levels. That leaves out states whose carrier spreads into the host's bands. Such a search misses a lower form in about 4% of cases. r²SCAN relaxed that start, and moved the light atom (N#1) by ±0.02 Å along three axes. The other force constants began as the perfect supercell's in r²SCAN, with guessed springs for new bonds. Those that a local mode needs were then calculated, by further moves along it, until at least 95% of it lay along calculated moves. That analysis is by our own code. To compare methods, r²SCAN, the screened hybrid HSE06 and the GGAs PBEsol and RPBE were each set to relax the defect in a cell of 64 sites with one k-point, and to move it there along the highest of those modes, up to three (only the highest of a degenerate set), allowing for a small change in their shape. All keep that one lattice. Each method's own would change its values. There is no dispersion term, spin–orbit coupling, temperature or zero-point expansion of the lattice.", "lab_check": "For modes of heavier atoms, r²SCAN passed a check against 45 measured lines in semiconductors, with none in an oxide. It found no mode for one. Its harmonic values of the rest were 2.0% off on average and 9% at worst, and its changes between defects in one host were 8% off, with the right sign in 269 of the 270 that were over 3%. HSE06 was about 2% off, and PBEsol and RPBE 3 to 4% too low. Over both H and heavier atoms, 45 isotope shifts were 4.6% off. Most of the measured lines were read in abstracts, reviews and tables, and no mode in a gap of the host's bands was among them.", "known_error": "In four defects in silicon, a 2×2×2 k-mesh changed the local modes in this cell by at most 1.3%. But it changed the two of H beside Pt by 6% and 25%, and H beside Ag didn't converge on it, so a defect with a deep level and a soft bond can be much further off. Harder PAW files at 950 eV changed 115 defects' modes by 0.5% on average and 7% at most. Moving every atom changed three defects' by at most 0.2%. A mode near a band's edge can count as local in one cell and not in another, and one can be missed if it's weakly localised, above all in a gap, or if it lies mostly on a displaced neighbour. Under 1,000 cm⁻¹ HSE06's values, which come from its forces, are now and then rough. ", "definitions": "A local mode here lies outside the perfect crystal's phonon bands (over 1% above their top, or in a gap and 2.5% clear of them), and has at least 30% of its kinetic energy on the light atoms and their neighbours. The defect's other atoms may have modes of their own, which are given apart, and only where they were calculated and lie over 2% above the bands. The point group is that of the atoms within about 3 Å of the defect, to 0.05 Å. Modes that it makes degenerate are given as one, at their mean, since the cell's shape and its k-points can split them, and can lower the point group too. Wavenumbers are harmonic unless they're called anharmonic, and are for each element's commonest isotope. Whether a mode shows in infrared absorption or Raman scattering isn't calculated. A light atom's force constants and own wavenumbers are with every other atom held, along its three principal axes, and aren't lines of a spectrum. Its quartiles are those of the wavenumbers among which its kinetic energy along that axis is shared once all atoms move. Inside the host's bands these are rough, since they rest mostly on the perfect crystal's force constants, and are no sharp lines. A small v is a vacancy.", "structure_in_r²SCAN": {"shape": "One N lies between the sites, with 3 Si at 1.71 to 1.76 Å. One Se lies on a 4-fold site of Si, with 4 Si at 2.41 to 3.08 Å. Those two atoms are 4.50 Å apart. Of the host's other atoms, these have drawn apart: Si–Si from 2.36 to 3.15 Å.", "point_group": "Cs", "atoms_Å": {"N#1": "0.000 0.000 0.000", "Si#2": "1.155 -1.148 -0.529", "Si#3": "-0.502 0.501 1.583", "Si#4": "-1.206 1.211 -0.432", "Se#5": "-3.080 3.084 1.139"}, "largest_force_left_eV/Å": 0.007}, "electrons_in_r²SCAN": {"net_spin_μB": 0, "least_gap_within_one_spin_at_the_k_point_eV": 1.06, "energies_of_other_net_spins_above_it_unrelaxed_with_64_sites_and_one_k_point_eV": {"2 μB": 1.28}}, "top_of_the_host's_phonon_bands_in_r²SCAN": "519 cm⁻¹, from the force constants of a perfect cell of 216 sites.", "local_modes": [{"r²SCAN_wavenumber_cm⁻¹": 1042, "degeneracy": 1, "lies": "101% above the host's phonon bands", "shares_of_its_kinetic_energy": {"N#1": 0.81, "Si#2": 0.08, "Si#3": 0.07, "Si#4": 0.04}, "moves_for_a_longest_of_1": {"N#1": "-0.64 0.63 0.44", "Si#2": "0.15 -0.15 -0.07", "Si#3": "0.05 -0.05 -0.19", "Si#4": "0.10 -0.10 0.05"}, "changes_of_bonds_with_those_moves": {"N#1–Si#2": 1.21, "N#1–Si#3": -0.97, "N#1–Si#4": -0.92}, "direction_of_N#1's_move": "9° from a ⟨111⟩ direction", "isotopes_in_r²SCAN": [{"change": "¹⁵N in place of ¹⁴N at N#1", "wavenumber_cm⁻¹": 1013, "shift_cm⁻¹": -28.5}], "by_method_with_64_sites_and_one_k_point_cm⁻¹": {"r²SCAN": 1046, "HSE06": 1061, "PBEsol": 1013, "RPBE": 1011}, "methods'_range_as_%_of_their_mean": 4.8}, {"r²SCAN_wavenumber_cm⁻¹": 684, "degeneracy": 1, "lies": "32% above the host's phonon bands", "shares_of_its_kinetic_energy": {"N#1": 0.62, "Si#3": 0.28, "Si#2": 0.05, "Si#4": 0.04}, "moves_for_a_longest_of_1": {"N#1": "-0.34 0.34 -0.88", "Si#2": "0.14 -0.14 -0.02", "Si#3": "-0.08 0.07 0.46", "Si#4": "0.12 -0.12 0.04"}, "changes_of_bonds_with_those_moves": {"N#1–Si#2": 0.38, "N#1–Si#3": 1.07, "N#1–Si#4": -0.86}, "direction_of_N#1's_move": "26° from a ⟨111⟩ direction", "isotopes_in_r²SCAN": [{"change": "¹⁵N in place of ¹⁴N at N#1", "wavenumber_cm⁻¹": 670, "shift_cm⁻¹": -13.9}, {"change": "³⁰Si in place of ²⁸Si at Si#3", "wavenumber_cm⁻¹": 677, "shift_cm⁻¹": -6.2}], "by_method_with_64_sites_and_one_k_point_cm⁻¹": {"r²SCAN": 689, "HSE06": 701, "PBEsol": 675, "RPBE": 669}, "methods'_range_as_%_of_their_mean": 4.7}, {"r²SCAN_wavenumber_cm⁻¹": 601, "degeneracy": 1, "lies": "16% above the host's phonon bands", "motion": "It's mostly a motion of other atoms, with under a tenth of its kinetic energy on N#1.", "shares_of_its_kinetic_energy": {"Si#4": 0.5, "Si#3": 0.19, "Si#2": 0.16, "N#1": 0.07}, "moves_for_a_longest_of_1": {"N#1": "-0.01 0.00 0.53", "Si#2": "0.39 -0.38 -0.18", "Si#3": "0.13 -0.13 0.59", "Si#4": "-0.51 0.50 -0.70"}, "changes_of_bonds_with_those_moves": {"N#1–Si#2": 0.74, "N#1–Si#4": 0.99}, "isotopes_in_r²SCAN": [{"change": "¹⁵N in place of ¹⁴N at N#1", "wavenumber_cm⁻¹": 599, "shift_cm⁻¹": -1.6}, {"change": "³⁰Si in place of ²⁸Si at Si#4", "wavenumber_cm⁻¹": 591, "shift_cm⁻¹": -10.1}], "by_method_with_64_sites_and_one_k_point_cm⁻¹": {"r²SCAN": 601, "HSE06": 610, "PBEsol": 578, "RPBE": 583}, "methods'_range_as_%_of_their_mean": 5.4}], "light_atoms_in_r²SCAN": [{"atom": "N#1", "neighbours_Å": {"Si#2": 1.713, "Si#3": 1.734, "Si#4": 1.762}, "principal_axes": [{"axis": "-0.64 0.64 0.43", "force_constant_eV/Å²": 46.4, "own_wavenumber_cm⁻¹": 949, "quartiles_cm⁻¹": [1040, 1040, 1040]}, {"axis": "0.30 -0.31 0.90", "force_constant_eV/Å²": 17.1, "own_wavenumber_cm⁻¹": 577, "quartiles_cm⁻¹": [340, 680, 680]}, {"axis": "0.71 0.71 0.01", "force_constant_eV/Å²": 3.25, "own_wavenumber_cm⁻¹": 251, "quartiles_cm⁻¹": [180, 260, 260]}]}], "bonds_by_method_with_64_sites_and_one_k_point_Å": {"mean from N#1 to Si#2, Si#3 and Si#4": {"r²SCAN": 1.733, "HSE06": 1.73, "PBEsol": 1.743, "RPBE": 1.747}}, "host_crystal": {"primitive_cell_Å": ["0.0000 2.7221 -2.7221", "-2.7221 -2.7221 0.0000", "0.0000 2.7221 2.7221"], "supercell_matrices": {"216 sites": [[-3, -6, -3], [-3, 0, 3], [-3, 0, -3]], "64 sites": [[-2, -4, -2], [-2, 0, 2], [-2, 0, -2]]}}, "run_times": ["r²SCAN relaxation, force constants and local modes, in VASP, in the main cell (217 atoms): 3,437 s on 32 vCPUs (AMD EPYC).", "r²SCAN relaxation and displacements, in VASP, in the small cell (65 atoms): 500 s on 16 vCPUs (Intel Xeon).", "HSE06 relaxation and displacements, in VASP, in the small cell (65 atoms): 807 s on 16 vCPUs (AMD EPYC).", "PBEsol relaxation and displacements, in VASP, in the small cell (65 atoms): 204 s on 16 vCPUs (AMD EPYC).", "RPBE relaxation and displacements, in VASP, in the small cell (65 atoms): 158 s on 16 vCPUs (AMD EPYC).", "r²SCAN single point at another spin, in VASP, in the small cell (65 atoms): 64 s on 16 vCPUs (AMD EPYC)."]}